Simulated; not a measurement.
{"series": "Selective deposition: each precursor on a layer of BuNH₂ [butylamine] on amorphous Si₃N₄ with 4.3 NH₂ and 4.3 NH per nm²", "what_changes": "the precursor", "about": "These values are gathered from the members' own records, and the series may have further members that aren't given here. A pair of members is compared in the methods that have both. The methods disagree on it if two put it in opposite orders, each by more than any stated margin, and it's otherwise too close to tell if one is within that margin. Signs are counted likewise. A percentage is null where the mean size is within the margin. Agreement between methods doesn't show that they're right.", "quantities": [{"quantity": "the whole precursor's adsorption energy on the full layer, in eV", "methods_and_checks": ["Plane-wave PAW DFT on slabs in the DFT code. Learned potentials proposed the structures, r²SCAN+rVV10 converged them, and any other method is a single point on those. Energies have no zero-point terms. Each member has the fastest of its searched reactions, by transition-state theory at 250 °C and 10 Pa, so the sort can change along the series. A product can fall back until its by-product leaves, or until a further step uses it up, which is assumed to take a second. An H atom that splits off an arriving molecule on a metal is assumed not to return. The layer is one packing in a small periodic cell, on an ideal slab, and a missing molecule repeats in every cell. A real layer has a range of gaps, and boundaries and dirt, and can spread aside to make room. A co-reactant can also change it, as by hydrolysing a silane's remaining ligands. So these numbers don't say whether a real film grows. No barrier in a layer has been checked against a measurement. Forty cases on layers were searched again, from another seed and with twice the effort. In r²SCAN+rVV10, 76 bound states moved by 0.06 eV on average (5% of the binding), and three were lower by 0.2 to 0.9 eV. 126 reactions' tops moved by 0.15 eV (13% of their mean distance from the gas's level): 12 were lower by 0.2 to 1.3 eV, and 14 higher by 0.2 to 1.0. So the fastest rate at 250 °C moved over a hundredfold on 17 of 75 faces. Both searches share their potentials and their rules for sites, and can miss the same path. These are calculated steps on ideal slabs, and no forecast of whether or where a film grows, even where the methods agree. A rule that we built on such steps called 22 of 50 published cases of selective deposition rightly (44%), where always saying “no selectivity” gets 25."], "members": [{"member": "Hf(NMe₂)₄ [tetrakis(dimethylamido)hafnium]", "r²SCAN+rVV10": -1.21, "rev-vdW-DF2": -0.9, "optB88-vdW": -1.4, "HSE06-D3(BJ)": -1.21, "ωB97M-V": -1.45}, {"member": "HfCl₄ [hafnium tetrachloride]", "r²SCAN+rVV10": -2.37, "rev-vdW-DF2": -2.09, "optB88-vdW": -2.36, "HSE06-D3(BJ)": -2.59, "ωB97M-V": -2.59}, {"member": "HfCp(NMe₂)₃ [(cyclopentadienyl)tris(dimethylamido)hafnium]", "r²SCAN+rVV10": -1.06, "rev-vdW-DF2": -0.94, "optB88-vdW": -1.35, "HSE06-D3(BJ)": -1.1, "ωB97M-V": -1.25}, {"member": "Mo(CO)₆ [hexacarbonylmolybdenum]", "r²SCAN+rVV10": -0.58, "rev-vdW-DF2": -0.47, "optB88-vdW": -0.78, "HSE06-D3(BJ)": -0.63, "ωB97M-V": -0.66}, {"member": "MoCl₅ [molybdenum pentachloride]", "r²SCAN+rVV10": -2.46, "rev-vdW-DF2": -1.98, "optB88-vdW": -2.32, "HSE06-D3(BJ)": -2.68}, {"member": "MoO₂Cl₂ [dichlorodioxomolybdenum]", "r²SCAN+rVV10": -1.83, "rev-vdW-DF2": -1.63, "optB88-vdW": -1.85, "HSE06-D3(BJ)": -1.96}, {"member": "Ru(tmm)(CO)₃ [tricarbonyl(trimethylenemethane)ruthenium]", "r²SCAN+rVV10": -0.78, "rev-vdW-DF2": -0.68, "optB88-vdW": -0.98, "HSE06-D3(BJ)": -0.79, "ωB97M-V": -0.87}, {"member": "RuO₄ [ruthenium tetroxide]", "note": "It's held by a transfer of charge, with no bond, and so this depends on its coverage.", "r²SCAN+rVV10": -1.27, "rev-vdW-DF2": -1.1, "optB88-vdW": -1.34, "HSE06-D3(BJ)": -1.08}]}, {"quantity": "the energy of the fastest reaction's top on the full layer, from the reactants, in eV", "methods_and_checks": ["Plane-wave PAW DFT on slabs in the DFT code. Learned potentials proposed the structures, r²SCAN+rVV10 converged them, and any other method is a single point on those. Energies have no zero-point terms. Each member has the fastest of its searched reactions, by transition-state theory at 250 °C and 10 Pa, so the sort can change along the series. A product can fall back until its by-product leaves, or until a further step uses it up, which is assumed to take a second. An H atom that splits off an arriving molecule on a metal is assumed not to return. The layer is one packing in a small periodic cell, on an ideal slab, and a missing molecule repeats in every cell. A real layer has a range of gaps, and boundaries and dirt, and can spread aside to make room. A co-reactant can also change it, as by hydrolysing a silane's remaining ligands. So these numbers don't say whether a real film grows. No barrier in a layer has been checked against a measurement. Forty cases on layers were searched again, from another seed and with twice the effort. In r²SCAN+rVV10, 76 bound states moved by 0.06 eV on average (5% of the binding), and three were lower by 0.2 to 0.9 eV. 126 reactions' tops moved by 0.15 eV (13% of their mean distance from the gas's level): 12 were lower by 0.2 to 1.3 eV, and 14 higher by 0.2 to 1.0. So the fastest rate at 250 °C moved over a hundredfold on 17 of 75 faces. Both searches share their potentials and their rules for sites, and can miss the same path. These are calculated steps on ideal slabs, and no forecast of whether or where a film grows, even where the methods agree. A rule that we built on such steps called 22 of 50 published cases of selective deposition rightly (44%), where always saying “no selectivity” gets 25."], "members": [{"member": "Hf(NMe₂)₄ [tetrakis(dimethylamido)hafnium]", "note": "N–H* + Hf(NMe₂)₄ → N–Hf(NMe₂)₃* + HNMe₂.", "r²SCAN+rVV10": -0.8, "rev-vdW-DF2": -0.48, "optB88-vdW": -0.94, "HSE06-D3(BJ)": -0.78, "ωB97M-V": -0.95}, {"member": "HfCl₄ [hafnium tetrachloride]", "note": "N–H* + HfCl₄ → N–HfCl₃* + HCl. It rises to its products."}, {"member": "HfCp(NMe₂)₃ [(cyclopentadienyl)tris(dimethylamido)hafnium]", "note": "[C₄H₁₀N]H* + HfCp(NMe₂)₃ → [C₄H₁₀N]Hf(C₅H₅)(NMe₂)₂* + HNMe₂, where the inhibitor's group is in square brackets. Its product has no bond to the surface, and may desorb. Somewhere on its path other bonds changed too, or an inhibitor was pushed up.", "r²SCAN+rVV10": -0.02, "rev-vdW-DF2": 0.12, "optB88-vdW": -0.26, "HSE06-D3(BJ)": -0.01, "ωB97M-V": -0.1}, {"member": "Mo(CO)₆ [hexacarbonylmolybdenum]", "note": "Mo(CO)₆ → Mo(CO)₅* + CO.", "r²SCAN+rVV10": 0.47, "rev-vdW-DF2": 0.6, "optB88-vdW": 0.26, "HSE06-D3(BJ)": 0.45, "ωB97M-V": 0.45}, {"member": "MoCl₅ [molybdenum pentachloride]", "note": "N–H* + MoCl₅ → N–MoCl₄* + HCl.", "r²SCAN+rVV10": -1.82, "rev-vdW-DF2": -1.64, "optB88-vdW": -1.91, "HSE06-D3(BJ)": -1.84}, {"member": "MoO₂Cl₂ [dichlorodioxomolybdenum]", "note": "[C₄H₁₁N]* + MoO₂Cl₂ → [C₄H₁₁N]·MoO₂Cl₂, where the inhibitor's group is in square brackets.", "r²SCAN+rVV10": -1.08, "rev-vdW-DF2": -0.91, "optB88-vdW": -1.15, "HSE06-D3(BJ)": -1.23}, {"member": "Ru(tmm)(CO)₃ [tricarbonyl(trimethylenemethane)ruthenium]", "note": "N–H* + Ru(tmm)(CO)₃ → N–Ru(CO)₃(tmm·H)*, where the product has changes beyond this equation (1 C–N bond formed with the face's N). Somewhere on its path other bonds changed too, or an inhibitor was pushed up.", "r²SCAN+rVV10": 0.5, "rev-vdW-DF2": 0.61, "optB88-vdW": 0.26, "HSE06-D3(BJ)": 0.62, "ωB97M-V": 0.69}, {"member": "RuO₄ [ruthenium tetroxide]", "note": "[C₄H₁₀N]H* + RuO₄ → [C₄H₁₀N]ORuO₂(OH)*, where the inhibitor's group is in square brackets.", "r²SCAN+rVV10": -0.28, "rev-vdW-DF2": -0.12, "optB88-vdW": -0.28, "HSE06-D3(BJ)": -0.04}]}, {"quantity": "the whole precursor's adsorption energy on the layer with one molecule missing, in eV", "methods_and_checks": ["Plane-wave PAW DFT on slabs in the DFT code. Learned potentials proposed the structures, r²SCAN+rVV10 converged them, and any other method is a single point on those. Energies have no zero-point terms. Each member has the fastest of its searched reactions, by transition-state theory at 250 °C and 10 Pa, so the sort can change along the series. A product can fall back until its by-product leaves, or until a further step uses it up, which is assumed to take a second. An H atom that splits off an arriving molecule on a metal is assumed not to return. The layer is one packing in a small periodic cell, on an ideal slab, and a missing molecule repeats in every cell. A real layer has a range of gaps, and boundaries and dirt, and can spread aside to make room. A co-reactant can also change it, as by hydrolysing a silane's remaining ligands. So these numbers don't say whether a real film grows. No barrier in a layer has been checked against a measurement. Forty cases on layers were searched again, from another seed and with twice the effort. In r²SCAN+rVV10, 76 bound states moved by 0.06 eV on average (5% of the binding), and three were lower by 0.2 to 0.9 eV. 126 reactions' tops moved by 0.15 eV (13% of their mean distance from the gas's level): 12 were lower by 0.2 to 1.3 eV, and 14 higher by 0.2 to 1.0. So the fastest rate at 250 °C moved over a hundredfold on 17 of 75 faces. Both searches share their potentials and their rules for sites, and can miss the same path. These are calculated steps on ideal slabs, and no forecast of whether or where a film grows, even where the methods agree. A rule that we built on such steps called 22 of 50 published cases of selective deposition rightly (44%), where always saying “no selectivity” gets 25."], "members": [{"member": "Hf(NMe₂)₄ [tetrakis(dimethylamido)hafnium]", "r²SCAN+rVV10": -1.53, "rev-vdW-DF2": -1.19, "optB88-vdW": -1.64, "HSE06-D3(BJ)": -1.53, "ωB97M-V": -1.79}, {"member": "HfCl₄ [hafnium tetrachloride]", "r²SCAN+rVV10": -2.71, "rev-vdW-DF2": -2.43, "optB88-vdW": -2.68, "HSE06-D3(BJ)": -2.94, "ωB97M-V": -2.92}, {"member": "HfCp(NMe₂)₃ [(cyclopentadienyl)tris(dimethylamido)hafnium]", "r²SCAN+rVV10": -1.17, "rev-vdW-DF2": -1.06, "optB88-vdW": -1.46, "HSE06-D3(BJ)": -1.27, "ωB97M-V": -1.31}, {"member": "Mo(CO)₆ [hexacarbonylmolybdenum]", "r²SCAN+rVV10": -0.59, "rev-vdW-DF2": -0.47, "optB88-vdW": -0.77, "HSE06-D3(BJ)": -0.7, "ωB97M-V": -0.67}, {"member": "MoCl₅ [molybdenum pentachloride]", "note": "The full layer's own pose binds less well without the missing molecule.", "r²SCAN+rVV10": -1.91, "rev-vdW-DF2": -1.75, "optB88-vdW": -1.98, "HSE06-D3(BJ)": -1.89}, {"member": "MoO₂Cl₂ [dichlorodioxomolybdenum]", "r²SCAN+rVV10": -1.69, "rev-vdW-DF2": -1.48, "HSE06-D3(BJ)": -1.87}, {"member": "Ru(tmm)(CO)₃ [tricarbonyl(trimethylenemethane)ruthenium]", "r²SCAN+rVV10": -0.73, "rev-vdW-DF2": -0.63, "optB88-vdW": -0.9, "HSE06-D3(BJ)": -0.81, "ωB97M-V": -0.81}, {"member": "RuO₄ [ruthenium tetroxide]", "note": "It's held by a transfer of charge, with no bond, and so this depends on its coverage. The full layer's own pose binds less well without the missing molecule.", "r²SCAN+rVV10": -0.96, "rev-vdW-DF2": -0.85, "optB88-vdW": -1.02, "HSE06-D3(BJ)": -0.79}]}, {"quantity": "the energy of the fastest reaction's top on the layer with one molecule missing, from the reactants, in eV", "methods_and_checks": ["Plane-wave PAW DFT on slabs in the DFT code. Learned potentials proposed the structures, r²SCAN+rVV10 converged them, and any other method is a single point on those. Energies have no zero-point terms. Each member has the fastest of its searched reactions, by transition-state theory at 250 °C and 10 Pa, so the sort can change along the series. A product can fall back until its by-product leaves, or until a further step uses it up, which is assumed to take a second. An H atom that splits off an arriving molecule on a metal is assumed not to return. The layer is one packing in a small periodic cell, on an ideal slab, and a missing molecule repeats in every cell. A real layer has a range of gaps, and boundaries and dirt, and can spread aside to make room. A co-reactant can also change it, as by hydrolysing a silane's remaining ligands. So these numbers don't say whether a real film grows. No barrier in a layer has been checked against a measurement. Forty cases on layers were searched again, from another seed and with twice the effort. In r²SCAN+rVV10, 76 bound states moved by 0.06 eV on average (5% of the binding), and three were lower by 0.2 to 0.9 eV. 126 reactions' tops moved by 0.15 eV (13% of their mean distance from the gas's level): 12 were lower by 0.2 to 1.3 eV, and 14 higher by 0.2 to 1.0. So the fastest rate at 250 °C moved over a hundredfold on 17 of 75 faces. Both searches share their potentials and their rules for sites, and can miss the same path. These are calculated steps on ideal slabs, and no forecast of whether or where a film grows, even where the methods agree. A rule that we built on such steps called 22 of 50 published cases of selective deposition rightly (44%), where always saying “no selectivity” gets 25."], "members": [{"member": "Hf(NMe₂)₄ [tetrakis(dimethylamido)hafnium]", "note": "N–H* + Hf(NMe₂)₄ → N–Hf(NMe₂)₃* + HNMe₂. Somewhere on its path other bonds changed too, or an inhibitor was pushed up.", "r²SCAN+rVV10": -1.14, "rev-vdW-DF2": -0.85, "optB88-vdW": -1.25, "HSE06-D3(BJ)": -1.15, "ωB97M-V": -1.3}, {"member": "HfCl₄ [hafnium tetrachloride]", "note": "N–H* + HfCl₄ → N–HfCl₃* + HCl. Its top is a constrained structure, and no saddle. Its products apart lie higher still.", "r²SCAN+rVV10": -1.69, "rev-vdW-DF2": -1.43, "optB88-vdW": -1.64, "HSE06-D3(BJ)": -1.86, "ωB97M-V": -1.78}, {"member": "HfCp(NMe₂)₃ [(cyclopentadienyl)tris(dimethylamido)hafnium]", "note": "[C₄H₁₀N]H* + HfCp(NMe₂)₃ → [C₄H₁₀N]Hf(C₅H₅)(NMe₂)₂* + HNMe₂, where the inhibitor's group is in square brackets.", "r²SCAN+rVV10": -0.51, "rev-vdW-DF2": -0.34, "optB88-vdW": -0.68, "HSE06-D3(BJ)": -0.53, "ωB97M-V": -0.55}, {"member": "Mo(CO)₆ [hexacarbonylmolybdenum]", "note": "Mo(CO)₆ → Mo(CO)₅* + CO.", "r²SCAN+rVV10": 0.56, "rev-vdW-DF2": 0.71, "optB88-vdW": 0.38, "HSE06-D3(BJ)": 0.51, "ωB97M-V": 0.51}, {"member": "MoCl₅ [molybdenum pentachloride]", "note": "N–H* + MoCl₅ → N–MoCl₄* + HCl.", "r²SCAN+rVV10": -1.55, "rev-vdW-DF2": -1.4, "optB88-vdW": -1.59}, {"member": "MoO₂Cl₂ [dichlorodioxomolybdenum]", "note": "N–H* + MoO₂Cl₂ → N–MoO₂Cl* + HCl, at another place. Its top is a constrained structure, and no saddle. Its products apart lie higher still.", "r²SCAN+rVV10": -1.1, "rev-vdW-DF2": -0.93, "optB88-vdW": -1.11, "HSE06-D3(BJ)": -1.34}, {"member": "Ru(tmm)(CO)₃ [tricarbonyl(trimethylenemethane)ruthenium]", "note": "Ru(tmm)(CO)₃ → Ru(tmm)(CO)₂* + CO. Somewhere on its path other bonds changed too, or an inhibitor was pushed up.", "r²SCAN+rVV10": 0.86, "rev-vdW-DF2": 0.95, "optB88-vdW": 0.61, "HSE06-D3(BJ)": 0.83, "ωB97M-V": 0.76}, {"member": "RuO₄ [ruthenium tetroxide]", "note": "[C₄H₁₀N]H* + RuO₄ → [C₄H₁₀N]ORuO₂(OH)*, where the inhibitor's group is in square brackets. The full layer has an easier path, which does worse without the missing molecule.", "r²SCAN+rVV10": 0.04, "rev-vdW-DF2": 0.16, "optB88-vdW": 0.07, "HSE06-D3(BJ)": 0.07}]}]}